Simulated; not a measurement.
{"formula": "Zr2Ta3Mo", "space_group": "R-3m", "property": "Bader charges", "method": {"name": "r²SCAN, with Bader's analysis of the density", "program": "our DFT code", "known_error": "In our tests on over 100 crystals, our DFT code's and VASP's mean charges of an element differed by 0.01 e in the median, and by about 0.3 e at most, in perchlorates, where our DFT code's match a calculation with all the electrons."}, "notes": ["A Bader charge is not an oxidation state: in a salt it's usually smaller, and in an alloy it also counts how the atoms share the space.", "Our own script averages the atoms' charges, and gives any maximum of the density on a bond between two like atoms of a non-metal or metalloid to those atoms.", "Electrons between the atoms, as in an electride, count as an atom's unless the density has a maximum there.", "The values leave out spin–orbit coupling."], "values": {"mean_charges_e": {"Zr": 1.27, "Ta": -0.44, "Mo": -1.23}, "mean_basin_volumes_Å3": {"Zr": 16.1, "Ta": 21.3, "Mo": 22.2}}, "structure": {"cell": {"a": 5.661, "c": 12.779}, "sites": [["Zr", "6c", 0, 0, 0.3745], ["Ta", "9d", 0.5, 0, 0.5], ["Mo", "3a", 0, 0, 0]], "relaxed_in": "r²SCAN", "starting_structure": "a guess, made by putting other elements into another crystal's structure, and relaxing or resizing it with learned potentials"}, "ground_state": {"method": "r²SCAN", "program": "our DFT code", "energy_above_hull_meV_per_atom": 45, "magnetic_order": "none"}, "run_times": {"this_property": ["Our DFT code, r²SCAN single point with Bader charges (6 atoms, 9×9×9 k-mesh): 15 s on 4 vCPUs (AMD EPYC)."]}}